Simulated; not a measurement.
{"formula": "Pa2AsON", "space_group": "P3m1", "property": "magnetic ground state among collinear orders", "method": {"name": "r²SCAN", "program": "dft", "known_error": "On compounds of Ce, Yb and the actinides in our tests, it told rightly whether a magnet has a net moment or is an antiferromagnet in 29 of 41, and gave moments to 30 of 43 that have no magnetic order. Its competing phases and elements may have used any of our builds. Put on one zero, their energies agreed within 0.13 meV per atom in nine of ten, but about one magnetic run in fifty ended in another state."}, "notes": ["The moments are spins alone, and a site's is that within a sphere whose radius is about 0.4 of its atom's shortest bond.", "A label such as Pa1 counts that element's sites, in the structure's order.", "The values with spin–orbit coupling rest on a further run, with no atom moved and the spins started along c. All the others leave it out.", "The polarisation is averaged over about 0.1 eV.", "Few compounds of Pa have been made, so a missing competing phase is likelier than usual."], "caution": "Some of these results are doubtful; see the notes after them.", "values": {"magnetic_order": "ferrimagnetic", "kind_of_order_is_decided_in_this_method": true, "net_moment_μB_per_formula_unit": 0.0, "site_moments_μB": {"Pa1": 0.25, "Pa2": -0.23}, "spin_polarisation_at_fermi_level_percent": 68, "whole_band_gap_of_the_insulating_spin_eV": 0.24, "with_spin_orbit": {"sizes_of_spin_moments_μB": {"Pa": 0.18}}, "without_it_on_the_same_k_points": {"sizes_of_spin_moments_μB": {"Pa": 0.24}}, "list_of_orders": [{"order": "the ground state's order (spins opposed in all of the Pa1–Pa2 pairs at 3.68 Å)", "energy_meV_per_magnetic_atom": 0}, {"order": "no moments", "energy_meV_per_magnetic_atom": 6.4}]}, "structure": {"cell": {"a": 3.893, "c": 6.796}, "sites": [["Pa", "1a", 0, 0, 0], ["Pa", "1b", "1/3", "2/3", 0.4292], ["As", "1c", "2/3", "1/3", 0.7152], ["O", "1a", 0, 0, 0.3423], ["N", "1b", "1/3", "2/3", 0.1002]], "relaxed_in": "r²SCAN", "starting_structure": "a guess, made by putting other elements into another crystal's structure, and relaxing or resizing it with learned potentials"}, "ground_state": {"method": "r²SCAN", "program": "dft", "energy_above_hull_meV_per_atom": 0}, "notes_on_the_results": {"notes": ["By their coarse meshes of k-points, the list's energies can be several meV off.", "Spins are opposed in all of the Pa1–Pa2 pairs at 3.68 Å and in none of the Pa1–Pa1 pairs at 3.89 Å. DFT often gives a metal weak moments that the real one lacks, so this one's may not be real.", "This is the lowest state found from nine collinear starts. The list's distances and energies, per Pa, are from rougher runs with fewer k-points, on the structure relaxed from parallel spins. Some spins of a parallel start turned over by themselves, so there is no relaxed parallel state to compare with.", "It is a half-metal, with its gap in the spin of the negative moments. The polarisation's average reaches an edge of that gap, so the polarisation isn't a half-metal's 100% in the other spin, and the crystal may only be near one. DFT can miss strong correlation in the 5f bands of protactinium, so the real states at the Fermi level may be quite different.", "Spin–orbit coupling takes the ground state's density of states at the Fermi level from 0.23 to 0.41 per eV per atom."]}}